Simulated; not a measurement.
{"formula": "Y6MgSn2S14", "space_group": "P3", "property": "Bader charges", "method": {"name": "r²SCAN, with Bader's analysis of the density", "program": "our DFT code", "known_error": "In our tests on over 100 crystals, our DFT code's and VASP's mean charges of an element differed by 0.01 e in the median, and by about 0.3 e at most, in perchlorates, where our DFT code's match a calculation with all the electrons."}, "notes": ["Sites are numbered by element in the order of the structure's list, and are given only where an element's atoms differ by 0.05 e or more.", "A Bader charge is not an oxidation state: in a salt it's usually smaller, and in an alloy it also counts how the atoms share the space.", "Our own script averages the atoms' charges, and gives any maximum of the density on a bond between two like atoms of a non-metal or metalloid to those atoms.", "The values leave out spin–orbit coupling.", "The remaining notes are on the crystal's structure and ground state.", "The gap in r²SCAN is typically 20 to 30% too narrow, by our tests."], "caution": "The crystal's structure or ground state is in some doubt; see the notes after the results.", "values": {"mean_charges_e": {"Y": 2.06, "Mg": 1.69, "Sn": 1.63, "S": -1.24}, "charges_of_unlike_sites_e": {"S1": -1.12, "S2": -1.12, "S3": -1.4, "S4": -1.11, "S5": -1.41, "S6": -1.11}, "mean_basin_volumes_Å3": {"Y": 14.7, "Mg": 5.4, "Sn": 16.2, "S": 27.3}}, "structure": {"cell": {"a": 9.714, "c": 6.223}, "sites": [["Y", "3d", 0.1532, 0.3578, 0], ["Y", "3d", 0.3642, 0.2116, 0.5122], ["Mg", "1a", 0, 0, 0.3326], ["Sn", "1b", "1/3", "2/3", 0.4379], ["Sn", "1c", "2/3", "1/3", 0.9498], ["S", "1b", "1/3", "2/3", 0.8203], ["S", "1c", "2/3", "1/3", 0.3303], ["S", "3d", 0.1104, 0.2507, 0.583], ["S", "3d", 0.0822, 0.5603, 0.2584], ["S", "3d", 0.2504, 0.1381, 0.105], ["S", "3d", 0.5193, 0.0821, 0.7695]], "relaxed_in": "r²SCAN", "starting_structure": "a guess, made by putting other elements into a known structure and scaling its cell"}, "ground_state": {"method": "r²SCAN", "program": "our DFT code", "energy_above_hull_meV_per_atom": 31, "magnetic_order": "none"}, "notes_on_the_results": {"notes": ["The remaining notes are on the crystal's structure and ground state.", "The crystal's relaxation moved far from the starting structure."]}, "run_times": {"this_property": ["Our DFT code, r²SCAN single point with Bader charges (23 atoms, 96 k-points): 17 s on 16 vCPUs (AMD EPYC)."]}}